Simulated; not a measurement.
{"formula": "Ca2MnN3", "space_group": "C2/c", "property": "Bader charges", "method": {"name": "r²SCAN, with Bader's analysis of the density", "program": "our DFT code", "known_error": "In our tests on over 100 crystals, our DFT code's and VASP's mean charges of an element differed by 0.01 e in the median, and by about 0.3 e at most, in perchlorates, where our DFT code's match a calculation with all the electrons."}, "notes": ["Sites are numbered by element in the order of the structure's list, and are given only where an element's atoms differ by 0.05 e or more.", "A Bader charge is not an oxidation state: in a salt it's usually smaller, and in an alloy it also counts how the atoms share the space.", "Our own script averages the atoms' charges, and gives any maximum of the density on a bond between two like atoms of a non-metal or metalloid to those atoms.", "The remaining notes are on the crystal's structure and ground state.", "r²SCAN can choose the wrong magnetic order, or give one to a crystal that really has none."], "caution": "The crystal's structure or ground state is in some doubt; see the notes after the results.", "structure": {"cell": {"a": 5.395, "b": 10.339, "c": 11.547, "beta": 91.78}, "sites": [["Ca", "8f", 0.2395, 0.2012, 0.3535], ["Ca", "8f", 0.2414, 0.1107, 0.9236], ["Mn", "8f", 0.2416, 0.4984, 0.8379], ["N", "4e", 0, 0.4282, 0.25], ["N", "4e", 0, 0.9819, 0.25], ["N", "8f", 0.2085, 0.3345, 0.8664], ["N", "8f", 0.2355, 0.0935, 0.5393]], "relaxed_in": "r²SCAN", "starting_structure": "a guess, made by putting other elements into another crystal's structure, and relaxing or resizing it with learned potentials"}, "values": {"mean_charges_e": {"Ca": 1.49, "Mn": 1.52, "N": -1.5}, "charges_of_unlike_sites_e": {"N1": -1.42, "N2": -1.45, "N3": -1.55, "N4": -1.52}, "mean_basin_volumes_Å3": {"Ca": 12.3, "Mn": 8.1, "N": 15.9}}, "ground_state": {"method": "r²SCAN", "program": "our DFT code", "energy_above_hull_meV_per_atom": 0, "magnetic_order": "antiferromagnetic"}, "notes_on_the_results": {"notes": ["The remaining notes are on the crystal's structure and ground state.", "Without a U, the gap in r²SCAN of a compound with moments on an open d shell can be several times too narrow."]}, "run_times": {"this_property": ["Our DFT code, r²SCAN single point with Bader charges (48 atoms, 64 k-points, spin-polarised): 88 s on 16 vCPUs (AMD EPYC)."]}}